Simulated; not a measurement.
{"subject": "Diffusion of Mg along the Σ5 (001) twist boundary of Cu (fcc)", "series": ["Solutes and the host's own atoms diffusing along the Σ5 (001) twist boundary of Cu (fcc), in which the moving element changes", "Diffusion of Mg along grain boundaries of Cu (fcc), in which the boundary changes", "Diffusion of Mg along the Σ5 (001) twist boundary of metals, in which the host changes"], "method": "Plane-wave PAW r²SCAN, at a cutoff of 450 eV, with no spin–orbit coupling, zero-point energy, tunnelling or entropy. The periodic cell has 150 sites and one defect, 8.0 Å from its images. Its size is fixed, as are the atoms at its second boundary, 14.6 Å away on one side and 12.8 Å on the other side. The perfect crystal's cell has 108 sites, and meshes that are about as dense. A learned potential proposed the defect's forms and the hops between them, some of several atoms at once, within about 4.5 Å of the boundary. An optimiser of ours then relaxed on r²SCAN's forces the forms that might be lowest, and the forms and saddles of the lowest routes, aiming at 0.03 eV/Å, on 6 k-points and with a Gaussian smearing of 0.25 eV. Those runs had no spin. It passed by those of the host's hops that the potential, corrected by the case's DFT results, put about 0.3 eV or more under their route's top. Hops in which atoms pass from site to site in a ring round the cell were left out. Each relaxed hop was traced from end to end, in steps that move no atom by more than about 1 Å, so a short one may have no points but its ends and its top. No frequencies were calculated. Each energy is a single point on 33 k-points, with a search for lower electronic states, extrapolated from a smearing of 0.15 eV. There the program solves a few k-points and interpolates to the rest, and the search's trials take a coarser mesh. The other methods are such single points on r²SCAN's deciding structures, on 33 k-points, scaled to their own volume of Cu: PBEsol (360 eV, lengths × 0.9964) and RPBE (360 eV, lengths × 1.0269). Lengths, charges and moments are r²SCAN's. A route is a chain of hops that carries Mg on without end, at least partly along the named direction, and its migration barrier is its highest point over that defect's lowest form. A guest and its vacancy or extra atom travel together, within about half the cell's width, so routes on which they part are left out. Each activation energy counts from the lowest state in its own cell, so where the boundary binds the mover it can have a higher one than the crystal and still carry more. An activation energy adds the cost of forming that defect from the lowest state of Mg in the same cell, with the host's atoms taken from or given to the perfect crystal.", "known_errors": "In random cases without a gap, a second search, twice as hard and on another potential, changed the easiest direction's value by 0.03 eV on average (2% of the mean value), and by over 0.1 eV in 4 of 32, and the other direction's by 0.02 eV on average (1% of the mean value), and by over 0.1 eV in 3 of 32. In tests, mostly of metals' grain boundaries, a new search in a cell of about twice the area changed the easiest direction's value by 0.15 eV on average (8% of the mean value), and by over 0.1 eV in 7 of 12, and the other direction's by 0.13 eV on average (6% of the mean value), and by over 0.1 eV in 3 of 11. One ordered boundary or interface at 0 K isn't a real one, which is more disordered and has many routes.", "lab_check": "This sort missed its lab check, of activation energies in metals. Differences between guests in one metal were off by 0.41 eV, or 148% of their measured size. Differences between metals' self-diffusion were off by 0.50 eV, or 54% of their measured size. Most guests' measurements are of the triple product, which includes segregation, and were compared with the route's top over the guest in the perfect crystal. The median of three of our higher-energy boundaries stood for a polycrystal. Each was taken in its easiest direction, though a real polycrystal needs the harder ones too.", "clean_boundary": {"method": "r²SCAN", "crystal": "fcc", "sigma": 5, "disorientation_deg": 36.87, "energy_J_m2": 0.824, "excess_volume_A": 0.3, "work_of_separation_J_m2": 2.66, "roomiest_hole_radius_A": 1.87, "roomiest_hole_radius_in_the_bulk_A": 1.79, "repeat_in_coincidence_cells": 1, "found_by": "A search of 11,328 trials on interatomic potentials, ranked by the learned PET-MAD, varied the grains' slide, the boundary's number of atoms and its repeat, at the crystal's composition. r²SCAN relaxed the lowest candidates, and this is the lowest of those that ended soundly, or the simplest that ties with it. Another form lies within 3% of its energy."}, "doubts": ["Some of these results are doubtful; see the notes after them."], "in_the_perfect_crystal": [{"defect": "Mg on a site", "searched": {"PET-MAD": {"starts": 5, "forms": 1}, "r²SCAN": {"forms": 1}}, "forms": [{"form": "A", "Mg": {"neighbours_A": {"Cu": [2.58, 2.58, 2.58, 2.58, 2.58, 2.58, 2.58, 2.58, 2.58, 2.58, 2.58, 2.58]}, "next_atom_beyond_those_A": 3.57, "Voronoi_volume_A3": 12.2, "from_the_nearest_Cu_site_A": 0.0, "Bader_charge_e": 1.59}, "over_the_lowest_form_eV": {"r²SCAN": 0.0}}], "lowest_form_over_the_lowest_state_of_Mg_here_eV": {"r²SCAN": 0.0, "PBEsol": 0.0, "RPBE": 0.0}}, {"defect": "Mg in place of Cu, with one Cu vacancy", "searched": {"PET-MAD": {"starts": 20, "forms": 6, "paths": 9}, "r²SCAN": {"forms": 2, "paths": 2, "further_tops_looked_at": 1}}, "forms": [{"form": "A", "Mg": {"neighbours_A": {"Cu": [2.53, 2.53, 2.53, 2.53, 2.57, 2.57, 2.66, 2.66, 2.66, 2.66, 2.74]}, "next_atom_beyond_those_A": 3.36, "Voronoi_volume_A3": 13.7, "from_the_nearest_Cu_site_A": 0.22, "Bader_charge_e": 1.58}, "emptiest_Cu_site_before_it_was_emptied": {"neighbours_A": {"Cu": [2.53, 2.53, 2.53, 2.53, 2.53, 2.53, 2.53, 2.53, 2.53, 2.53, 2.53, 2.53]}, "next_atom_beyond_those_A": 3.58, "Voronoi_volume_A3": 11.4}, "nearest_atom_to_that_site_now_A": 2.31, "Mg_to_that_A": 2.31, "over_the_lowest_form_eV": {"r²SCAN": 0.0}}, {"form": "B", "Mg": {"neighbours_A": {"Cu": [2.57, 2.58, 2.58, 2.58, 2.58, 2.58, 2.58, 2.59, 2.59, 2.59, 2.59, 2.59]}, "next_atom_beyond_those_A": 3.55, "Voronoi_volume_A3": 12.2, "from_the_nearest_Cu_site_A": 0.02, "Bader_charge_e": 1.59}, "emptiest_Cu_site_before_it_was_emptied": {"neighbours_A": {"Cu": [2.53, 2.53, 2.53, 2.53, 2.53, 2.53, 2.53, 2.53, 2.53, 2.53, 2.53, 2.53]}, "next_atom_beyond_those_A": 3.58, "Voronoi_volume_A3": 11.4}, "nearest_atom_to_that_site_now_A": 2.46, "Mg_to_that_A": 4.36, "over_the_lowest_form_eV": {"r²SCAN": 0.14}}], "lowest_form_over_the_lowest_state_of_Mg_here_eV": {"r²SCAN": 1.02, "PBEsol": 1.09, "RPBE": 0.89}, "main_hops": [{"hop": 1, "between_forms": ["A", "A"], "atoms_that_move_A": [["Mg", 2.08]], "Mg_at_the_top": {"neighbours_A": {"Cu": [2.42, 2.42, 2.42, 2.42, 2.77, 2.77, 2.77, 2.77]}, "next_atom_beyond_those_A": 3.29, "Voronoi_volume_A3": 15.1, "Bader_charge_e": 1.58}, "top_over_its_two_ends_eV": {"r²SCAN": [0.35, 0.35]}, "top_over_the_lowest_form_eV": {"r²SCAN": 0.35}}, {"hop": 2, "between_forms": ["A", "B"], "atoms_that_move_A": [["Cu", 2.44]], "Cu_at_the_top": {"neighbours_A": {"Cu": [2.33, 2.34, 2.34, 2.34]}, "next_atom_beyond_those_A": 2.7, "Voronoi_volume_A3": 14.4, "Bader_charge_e": 0.04}, "top_over_its_two_ends_eV": {"r²SCAN": [0.77, 0.63]}, "top_over_the_lowest_form_eV": {"r²SCAN": 0.77}}], "lowest_route_in_any_direction": {"hops_in_a_repeat": 7, "repeat_A": 2.53, "highest_hop": 2, "migration_barrier_eV": {"r²SCAN": 0.77, "PBEsol": 0.79, "RPBE": 0.66}}}, {"defect": "Mg as an interstitial, or on a site beside an interstitial Cu atom", "not_calculated": "The learned potential put this defect's forms, and any routes that it found, over 1 eV above another's."}], "at_the_boundary": [{"defect": "Mg on a site", "searched": {"PET-MAD": {"starts": 36, "forms": 20}, "r²SCAN": {"forms": 2}}, "forms": [{"form": "A", "Mg": {"height_A": 0.88, "neighbours_A": {"Cu": [2.67, 2.67, 2.67, 2.68, 2.68, 2.68, 2.68, 2.68, 2.69, 2.69, 2.69, 2.7]}, "next_atom_beyond_those_A": 3.46, "Voronoi_volume_A3": 13.9, "from_the_nearest_Cu_site_A": 0.02, "Bader_charge_e": 1.59}, "over_the_lowest_form_eV": {"r²SCAN": 0.0}}], "lowest_form_over_the_lowest_state_of_Mg_here_eV": {"r²SCAN": 0.0, "PBEsol": 0.0, "RPBE": 0.0}}, {"defect": "Mg in place of Cu, with one Cu vacancy", "searched": {"PET-MAD": {"starts": 292, "forms": 232, "paths": 178}, "r²SCAN": {"forms": 37, "paths": 37, "further_tops_looked_at": 8}}, "forms": [{"form": "A", "Mg": {"height_A": 0.05, "neighbours_A": {"Cu": [2.62, 2.62, 2.66, 2.67, 2.76, 2.78, 2.87, 2.9, 3.09, 3.14, 3.25, 3.27]}, "next_atom_beyond_those_A": 3.32, "Voronoi_volume_A3": 16.4, "from_the_nearest_Cu_site_A": 1.12, "Bader_charge_e": 1.59}, "emptiest_Cu_site_before_it_was_emptied": {"height_A": 1.08, "neighbours_A": {"Cu": [2.35, 2.47, 2.47, 2.47, 2.5, 2.51, 2.52, 2.53, 2.6, 2.61]}, "next_atom_beyond_those_A": 3.19, "Voronoi_volume_A3": 12.2}, "nearest_atom_to_that_site_now_A": 1.23, "Mg_to_that_A": 1.23, "over_the_lowest_form_eV": {"r²SCAN": 0.0}}, {"form": "B", "Mg": {"height_A": 0.04, "neighbours_A": {"Cu": [2.62, 2.62, 2.66, 2.67, 2.77, 2.78, 2.87, 2.9, 3.1, 3.14, 3.26, 3.27]}, "next_atom_beyond_those_A": 3.31, "Voronoi_volume_A3": 16.4, "from_the_nearest_Cu_site_A": 1.12, "Bader_charge_e": 1.59}, "emptiest_Cu_site_before_it_was_emptied": {"height_A": 1.08, "neighbours_A": {"Cu": [2.35, 2.47, 2.47, 2.47, 2.51, 2.51, 2.52, 2.54, 2.61, 2.62]}, "next_atom_beyond_those_A": 3.17, "Voronoi_volume_A3": 12.2}, "nearest_atom_to_that_site_now_A": 1.22, "Mg_to_that_A": 1.22, "over_the_lowest_form_eV": {"r²SCAN": 0.0}}, {"form": "C", "Mg": {"height_A": 0.05, "neighbours_A": {"Cu": [2.61, 2.62, 2.66, 2.67, 2.77, 2.78, 2.88, 2.91, 3.09, 3.13, 3.26]}, "next_atom_beyond_those_A": 3.27, "Voronoi_volume_A3": 16.4, "from_the_nearest_Cu_site_A": 1.12, "Bader_charge_e": 1.59}, "emptiest_Cu_site_before_it_was_emptied": {"height_A": 1.08, "neighbours_A": {"Cu": [2.35, 2.47, 2.47, 2.47, 2.51, 2.51, 2.52, 2.53, 2.6, 2.61]}, "next_atom_beyond_those_A": 3.19, "Voronoi_volume_A3": 12.2}, "nearest_atom_to_that_site_now_A": 1.23, "Mg_to_that_A": 1.23, "over_the_lowest_form_eV": {"r²SCAN": 0.02}}, {"form": "D", "Mg": {"height_A": 0.07, "neighbours_A": {"Cu": [2.61, 2.62, 2.65, 2.68, 2.76, 2.78, 2.87, 2.92, 3.07, 3.16, 3.24, 3.24]}, "next_atom_beyond_those_A": 3.33, "Voronoi_volume_A3": 16.4, "from_the_nearest_Cu_site_A": 1.1, "Bader_charge_e": 1.59}, "emptiest_Cu_site_before_it_was_emptied": {"height_A": 1.08, "neighbours_A": {"Cu": [2.35, 2.47, 2.47, 2.47, 2.51, 2.51, 2.52, 2.54, 2.61, 2.61]}, "next_atom_beyond_those_A": 3.16, "Voronoi_volume_A3": 12.2}, "nearest_atom_to_that_site_now_A": 1.25, "Mg_to_that_A": 1.25, "over_the_lowest_form_eV": {"r²SCAN": 0.02}}, {"form": "E", "Mg": {"height_A": 0.89, "neighbours_A": {"Cu": [2.46, 2.52, 2.61, 2.66, 2.69, 2.69, 2.71, 2.84, 2.86, 2.88, 3.04, 3.05]}, "next_atom_beyond_those_A": 3.23, "Voronoi_volume_A3": 14.6, "from_the_nearest_Cu_site_A": 0.5, "Bader_charge_e": 1.58}, "emptiest_Cu_site_before_it_was_emptied": {"height_A": 1.08, "neighbours_A": {"Cu": [2.35, 2.47, 2.47, 2.47, 2.51, 2.51, 2.52, 2.54, 2.61, 2.62]}, "next_atom_beyond_those_A": 3.17, "Voronoi_volume_A3": 12.2}, "nearest_atom_to_that_site_now_A": 1.44, "Mg_to_that_A": 2.15, "host_atoms_well_off_their_sites": 1, "over_the_lowest_form_eV": {"r²SCAN": 0.34}}, {"form": "F", "Mg": {"height_A": 0.89, "neighbours_A": {"Cu": [2.45, 2.52, 2.61, 2.66, 2.68, 2.7, 2.7, 2.84, 2.86, 2.87, 3.04, 3.06]}, "next_atom_beyond_those_A": 3.25, "Voronoi_volume_A3": 14.6, "from_the_nearest_Cu_site_A": 0.49, "Bader_charge_e": 1.58}, "emptiest_Cu_site_before_it_was_emptied": {"height_A": 1.08, "neighbours_A": {"Cu": [2.35, 2.47, 2.47, 2.47, 2.51, 2.51, 2.52, 2.53, 2.6, 2.61]}, "next_atom_beyond_those_A": 3.19, "Voronoi_volume_A3": 12.2}, "nearest_atom_to_that_site_now_A": 1.4, "Mg_to_that_A": 2.16, "host_atoms_well_off_their_sites": 1, "over_the_lowest_form_eV": {"r²SCAN": 0.34}}, {"form": "G", "Mg": {"height_A": 0.92, "neighbours_A": {"Cu": [2.46, 2.51, 2.6, 2.66, 2.69, 2.7, 2.7, 2.84, 2.85, 2.87, 3.05, 3.07]}, "next_atom_beyond_those_A": 3.24, "Voronoi_volume_A3": 14.6, "from_the_nearest_Cu_site_A": 0.46, "Bader_charge_e": 1.58}, "emptiest_Cu_site_before_it_was_emptied": {"height_A": 1.07, "neighbours_A": {"Cu": [2.35, 2.47, 2.47, 2.47, 2.51, 2.51, 2.52, 2.54, 2.6, 2.61]}, "next_atom_beyond_those_A": 3.17, "Voronoi_volume_A3": 12.2}, "nearest_atom_to_that_site_now_A": 1.39, "Mg_to_that_A": 2.16, "host_atoms_well_off_their_sites": 1, "over_the_lowest_form_eV": {"r²SCAN": 0.36}}, {"form": "H", "Mg": {"height_A": 0.86, "neighbours_A": {"Cu": [2.49, 2.56, 2.58, 2.64, 2.64, 2.68, 2.69, 2.71, 2.72, 2.77, 2.77]}, "next_atom_beyond_those_A": 3.07, "Voronoi_volume_A3": 13.8, "from_the_nearest_Cu_site_A": 0.37, "Bader_charge_e": 1.58}, "emptiest_Cu_site_before_it_was_emptied": {"height_A": 1.08, "neighbours_A": {"Cu": [2.35, 2.47, 2.47, 2.47, 2.51, 2.51, 2.52, 2.54, 2.61, 2.61]}, "next_atom_beyond_those_A": 3.16, "Voronoi_volume_A3": 12.2}, "nearest_atom_to_that_site_now_A": 1.58, "Mg_to_that_A": 3.71, "host_atoms_well_off_their_sites": 1, "over_the_lowest_form_eV": {"r²SCAN": 0.55}}], "lowest_form_over_the_lowest_state_of_Mg_here_eV": {"r²SCAN": 0.22, "PBEsol": 0.23, "RPBE": 0.2}, "main_hops": [{"hop": 1, "between_forms": ["one that isn't listed", "one that isn't listed"], "atoms_that_move_A": [["Cu", 1.79], ["Cu", 1.17]], "Cu_at_the_top": {"height_A": 0.93, "neighbours_A": {"Cu": [2.33, 2.34, 2.41, 2.43, 2.55, 2.58, 2.63]}, "next_atom_beyond_those_A": 3.04, "Voronoi_volume_A3": 13.4, "Bader_charge_e": -0.04}, "top_over_the_lowest_form_eV": {"r²SCAN": 0.58}}, {"hop": 2, "between_forms": ["one that isn't listed", "one that isn't listed"], "atoms_that_move_A": [["Cu", 1.81], ["Cu", 1.16]], "Cu_at_the_top": {"height_A": 0.93, "neighbours_A": {"Cu": [2.33, 2.34, 2.41, 2.43, 2.55, 2.59, 2.62]}, "next_atom_beyond_those_A": 3.05, "Voronoi_volume_A3": 13.3, "Bader_charge_e": -0.03}, "top_over_the_lowest_form_eV": {"r²SCAN": 0.6}}, {"hop": 3, "between_forms": ["one that isn't listed", "D"], "atoms_that_move_A": [["Cu", 2.2], ["Cu", 2.11], ["Cu", 1.31], ["Mg", 1.2]], "Mg_at_the_top": {"height_A": 0.83, "neighbours_A": {"Cu": [2.47, 2.55, 2.61, 2.65, 2.69, 2.7, 2.7, 2.79, 2.8, 2.81, 2.81, 3.08]}, "next_atom_beyond_those_A": 3.2, "Voronoi_volume_A3": 14.1, "Bader_charge_e": 1.58}, "top_over_the_lowest_form_eV": {"r²SCAN": 0.6}}, {"hop": 4, "between_forms": ["B", "F"], "atoms_that_move_A": [["Cu", 2.19], ["Cu", 2.1], ["Cu", 1.29], ["Mg", 1.17]], "Mg_at_the_top": {"height_A": 0.83, "neighbours_A": {"Cu": [2.47, 2.55, 2.61, 2.65, 2.69, 2.7, 2.7, 2.78, 2.8, 2.81, 2.81]}, "next_atom_beyond_those_A": 3.1, "Voronoi_volume_A3": 14.1, "Bader_charge_e": 1.58}, "top_over_its_two_ends_eV": {"r²SCAN": [0.61, 0.27]}, "top_over_the_lowest_form_eV": {"r²SCAN": 0.61}}, {"hop": 5, "between_forms": ["E", "C"], "atoms_that_move_A": [["Cu", 2.19], ["Cu", 2.11], ["Cu", 1.32], ["Mg", 1.17]], "Mg_at_the_top": {"height_A": 0.83, "neighbours_A": {"Cu": [2.47, 2.55, 2.62, 2.65, 2.69, 2.69, 2.7, 2.79, 2.8, 2.81, 2.82, 3.08]}, "next_atom_beyond_those_A": 3.2, "Voronoi_volume_A3": 14.2, "Bader_charge_e": 1.58}, "top_over_its_two_ends_eV": {"r²SCAN": [0.28, 0.6]}, "top_over_the_lowest_form_eV": {"r²SCAN": 0.62}}, {"hop": 6, "between_forms": ["one that isn't listed", "D"], "atoms_that_move_A": [["Cu", 2.14], ["Cu", 2.11], ["Cu", 1.3], ["Mg", 1.05]], "Mg_at_the_top": {"height_A": 0.87, "neighbours_A": {"Cu": [2.47, 2.54, 2.62, 2.64, 2.69, 2.7, 2.7, 2.79, 2.8, 2.8, 2.83, 3.1]}, "next_atom_beyond_those_A": 3.2, "Voronoi_volume_A3": 14.2, "Bader_charge_e": 1.58}, "top_over_the_lowest_form_eV": {"r²SCAN": 0.62}}, {"hop": 7, "between_forms": ["G", "H"], "atoms_that_move_A": [["Cu", 1.8], ["Cu", 1.07], ["Cu", 1.02]], "Cu_at_the_top": {"height_A": 0.1, "neighbours_A": {"Cu": [2.45, 2.51, 2.53, 2.54, 2.57, 2.59, 2.61, 2.62]}, "next_atom_beyond_those_A": 3.01, "Voronoi_volume_A3": 14.1, "Bader_charge_e": 0.06}, "top_over_its_two_ends_eV": {"r²SCAN": [0.27, 0.08]}, "top_over_the_lowest_form_eV": {"r²SCAN": 0.63}}], "lowest_route_along_[310]": {"hops_in_a_repeat": 15, "repeat_A": {"[310]": 5.65, "[-130]": 0.0}, "highest_hop": 6, "migration_barrier_eV": {"r²SCAN": 0.62, "PBEsol": 0.65, "RPBE": 0.52}}, "lowest_route_along_[-130]": {"hops_in_a_repeat": 16, "repeat_A": {"[310]": 0.0, "[-130]": 5.65}, "highest_hop": 7, "migration_barrier_eV": {"r²SCAN": 0.63, "PBEsol": 0.66, "RPBE": 0.53}}}, {"defect": "Mg as an interstitial, or on a site beside an interstitial Cu atom", "searched": {"PET-MAD": {"starts": 258, "forms": 203, "paths": 1343}, "r²SCAN": {"forms": 33, "paths": 28, "further_tops_looked_at": 48}}, "forms": [{"form": "A", "Mg": {"height_A": 0.88, "neighbours_A": {"Cu": [2.67, 2.67, 2.67, 2.67, 2.69, 2.69, 2.7, 2.7, 2.7, 2.7, 2.7, 2.71]}, "next_atom_beyond_those_A": 3.44, "Voronoi_volume_A3": 14.2, "from_the_nearest_Cu_site_A": 0.03, "Bader_charge_e": 1.59}, "Cu_atom_farthest_off_a_site": {"height_A": 0.89, "neighbours_A": {"Cu": [2.26, 2.33, 2.33, 2.43, 2.44, 2.46, 2.47, 2.6, 2.61]}, "next_atom_beyond_those_A": 3.06, "Voronoi_volume_A3": 11.5, "from_the_nearest_Cu_site_A": 1.14}, "Mg_to_that_A": 4.51, "host_atoms_well_off_their_sites": 6, "over_the_lowest_form_eV": {"r²SCAN": 0.0}}, {"form": "B", "Mg": {"height_A": 0.89, "neighbours_A": {"Cu": [2.67, 2.67, 2.67, 2.67, 2.69, 2.69, 2.7, 2.7, 2.7, 2.7, 2.7, 2.7]}, "next_atom_beyond_those_A": 3.44, "Voronoi_volume_A3": 14.2, "from_the_nearest_Cu_site_A": 0.04, "Bader_charge_e": 1.59}, "Cu_atom_farthest_off_a_site": {"height_A": 0.89, "neighbours_A": {"Cu": [2.26, 2.33, 2.33, 2.43, 2.43, 2.47, 2.47, 2.61, 2.61]}, "next_atom_beyond_those_A": 3.04, "Voronoi_volume_A3": 11.5, "from_the_nearest_Cu_site_A": 1.13}, "Mg_to_that_A": 4.53, "host_atoms_well_off_their_sites": 6, "over_the_lowest_form_eV": {"r²SCAN": 0.0}}, {"form": "C", "Mg": {"height_A": 0.81, "neighbours_A": {"Cu": [2.53, 2.57, 2.59, 2.63, 2.68, 2.71, 2.71, 2.73, 2.75, 2.77, 2.85, 2.86, 2.88]}, "next_atom_beyond_those_A": 3.25, "Voronoi_volume_A3": 13.7, "from_the_nearest_Cu_site_A": 0.38, "Bader_charge_e": 1.6}, "Cu_atom_farthest_off_a_site": {"height_A": 0.54, "neighbours_A": {"Cu": [2.27, 2.34, 2.34, 2.36, 2.38, 2.39, 2.56, 2.61, 2.65, 2.79]}, "next_atom_beyond_those_A": 3.23, "Voronoi_volume_A3": 11.2, "from_the_nearest_Cu_site_A": 1.72}, "Mg_to_that_A": 4.46, "host_atoms_well_off_their_sites": 6, "over_the_lowest_form_eV": {"r²SCAN": 0.18}}, {"form": "D", "Mg": {"height_A": 0.92, "neighbours_A": {"Cu": [2.49, 2.6, 2.62, 2.64, 2.65, 2.66, 2.67, 2.67, 2.72, 2.78, 2.79, 2.95]}, "next_atom_beyond_those_A": 3.31, "Voronoi_volume_A3": 13.9, "from_the_nearest_Cu_site_A": 0.28, "Bader_charge_e": 1.58}, "Cu_atom_farthest_off_a_site": {"height_A": 0.57, "neighbours_A": {"Cu": [2.27, 2.27, 2.35, 2.36, 2.39, 2.4, 2.47, 2.48, 2.6]}, "next_atom_beyond_those_A": 2.92, "Voronoi_volume_A3": 11.0, "from_the_nearest_Cu_site_A": 1.43}, "Mg_to_that_A": 4.42, "host_atoms_well_off_their_sites": 2, "over_the_lowest_form_eV": {"r²SCAN": 0.3}}, {"form": "E", "Mg": {"height_A": 0.87, "neighbours_A": {"Cu": [2.47, 2.53, 2.55, 2.56, 2.57, 2.58, 2.73, 2.73, 2.76, 2.79, 2.96, 3.04, 3.21, 3.22]}, "next_atom_beyond_those_A": 3.57, "Voronoi_volume_A3": 13.5, "from_the_nearest_Cu_site_A": 0.48, "Bader_charge_e": 1.58}, "Cu_atom_farthest_off_a_site": {"height_A": 0.59, "neighbours_A": {"Cu": [2.25, 2.28, 2.37, 2.44, 2.45, 2.47, 2.52, 2.55, 2.67, 2.75]}, "next_atom_beyond_those_A": 3.1, "Voronoi_volume_A3": 11.5, "from_the_nearest_Cu_site_A": 1.38}, "Mg_to_that_A": 3.22, "host_atoms_well_off_their_sites": 4, "over_the_lowest_form_eV": {"r²SCAN": 0.43}}, {"form": "F", "Mg": {"height_A": 0.88, "neighbours_A": {"Cu": [2.47, 2.53, 2.56, 2.56, 2.57, 2.58, 2.74, 2.74, 2.75, 2.78, 2.95, 3.06, 3.22, 3.23]}, "next_atom_beyond_those_A": 3.57, "Voronoi_volume_A3": 13.5, "from_the_nearest_Cu_site_A": 0.45, "Bader_charge_e": 1.58}, "Cu_atom_farthest_off_a_site": {"height_A": 0.59, "neighbours_A": {"Cu": [2.25, 2.28, 2.36, 2.44, 2.45, 2.47, 2.52, 2.55, 2.67, 2.77]}, "next_atom_beyond_those_A": 3.1, "Voronoi_volume_A3": 11.5, "from_the_nearest_Cu_site_A": 1.35}, "Mg_to_that_A": 3.23, "host_atoms_well_off_their_sites": 3, "over_the_lowest_form_eV": {"r²SCAN": 0.44}}, {"form": "G", "Mg": {"height_A": 0.89, "neighbours_A": {"Cu": [2.36, 2.42, 2.42, 2.46, 2.46, 2.66, 2.67, 2.67, 2.67, 2.93, 2.93]}, "next_atom_beyond_those_A": 3.19, "Voronoi_volume_A3": 12.6, "from_the_nearest_Cu_site_A": 0.94, "Bader_charge_e": 1.57}, "Cu_atom_farthest_off_a_site": {"height_A": 0.89, "neighbours_A": {"Cu": [2.3, 2.3, 2.35, 2.35, 2.38, 2.38, 2.66, 2.67], "Mg": [2.36]}, "next_atom_beyond_those_A": 3.28, "Voronoi_volume_A3": 11.3, "from_the_nearest_Cu_site_A": 1.42}, "Mg_to_that_A": 2.36, "host_atoms_well_off_their_sites": 5, "over_the_lowest_form_eV": {"r²SCAN": 0.7}}, {"form": "H", "Mg": {"height_A": 1.02, "neighbours_A": {"Cu": [2.34, 2.41, 2.41, 2.46, 2.49, 2.51]}, "next_atom_beyond_those_A": 2.79, "Voronoi_volume_A3": 12.9, "from_the_nearest_Cu_site_A": 0.82, "Bader_charge_e": 1.56}, "Cu_atom_farthest_off_a_site": {"height_A": 0.53, "neighbours_A": {"Cu": [2.27, 2.34, 2.34, 2.41, 2.41, 2.43, 2.49, 2.74], "Mg": [2.34]}, "next_atom_beyond_those_A": 2.96, "Voronoi_volume_A3": 11.2, "from_the_nearest_Cu_site_A": 1.5}, "Mg_to_that_A": 2.34, "host_atoms_well_off_their_sites": 3, "over_the_lowest_form_eV": {"r²SCAN": 0.8}}], "lowest_form_over_the_lowest_state_of_Mg_here_eV": {"r²SCAN": 0.56, "PBEsol": 0.58, "RPBE": 0.48}, "main_hops": [{"hop": 1, "between_forms": ["one that isn't listed", "one that isn't listed"], "atoms_that_move_A": [["Cu", 1.24], ["Cu", 1.05], ["Cu", 0.86]], "Cu_at_the_top": {"height_A": 0.76, "neighbours_A": {"Cu": [2.26, 2.33, 2.33, 2.35, 2.41, 2.42, 2.7], "Mg": [2.63]}, "next_atom_beyond_those_A": 2.93, "Voronoi_volume_A3": 11.7, "Bader_charge_e": -0.14}, "top_over_the_lowest_form_eV": {"r²SCAN": 0.78}}, {"hop": 2, "between_forms": ["one that isn't listed", "one that isn't listed"], "atoms_that_move_A": [["Cu", 1.81], ["Mg", 1.58], ["Cu", 1.21], ["Cu", 0.97]], "Mg_at_the_top": {"height_A": 0.92, "neighbours_A": {"Cu": [2.39, 2.39, 2.44, 2.49, 2.54, 2.58, 2.63, 2.69, 2.84, 2.9]}, "next_atom_beyond_those_A": 3.22, "Voronoi_volume_A3": 13.0, "Bader_charge_e": 1.56}, "top_over_the_lowest_form_eV": {"r²SCAN": 0.84}}, {"hop": 3, "between_forms": ["D", "C"], "atoms_that_move_A": [["Cu", 1.53], ["Cu", 1.42], ["Cu", 1.34], ["Cu", 1.17]], "Cu_at_the_top": {"height_A": 0.99, "neighbours_A": {"Cu": [2.31, 2.34, 2.35, 2.37, 2.47, 2.48], "Mg": [2.5]}, "next_atom_beyond_those_A": 2.84, "Voronoi_volume_A3": 12.4, "Bader_charge_e": -0.19}, "top_over_its_two_ends_eV": {"r²SCAN": [0.55, 0.67]}, "top_over_the_lowest_form_eV": {"r²SCAN": 0.85}}, {"hop": 4, "between_forms": ["one that isn't listed", "one that isn't listed"], "atoms_that_move_A": [["Cu", 1.34], ["Cu", 1.16], ["Cu", 1.13], ["Cu", 1.12], ["Cu", 1.03], ["Cu", 0.91], ["Cu", 0.88]], "Cu_at_the_top": {"height_A": 0.81, "neighbours_A": {"Cu": [2.36, 2.4, 2.41, 2.44, 2.44, 2.46, 2.59, 2.74, 2.8, 2.81]}, "next_atom_beyond_those_A": 3.0, "Voronoi_volume_A3": 12.3, "Bader_charge_e": -0.05}, "top_over_the_lowest_form_eV": {"r²SCAN": 0.85}}, {"hop": 5, "between_forms": ["E", "H"], "atoms_that_move_A": [["Cu", 1.68], ["Mg", 1.23], ["Cu", 0.84]], "Mg_at_the_top": {"height_A": 0.98, "neighbours_A": {"Cu": [2.4, 2.41, 2.48, 2.49, 2.52, 2.55, 2.62, 2.69, 2.77, 2.89]}, "next_atom_beyond_those_A": 3.07, "Voronoi_volume_A3": 12.9, "Bader_charge_e": 1.57}, "top_over_its_two_ends_eV": {"r²SCAN": [0.43, 0.07]}, "top_over_the_lowest_form_eV": {"r²SCAN": 0.87}}, {"hop": 6, "between_forms": ["one that isn't listed", "one that isn't listed"], "atoms_that_move_A": [["Cu", 1.61], ["Mg", 1.42], ["Cu", 1.32]], "Mg_at_the_top": {"height_A": 0.8, "neighbours_A": {"Cu": [2.34, 2.41, 2.44, 2.5, 2.62, 2.64, 2.67, 2.68, 2.69, 2.91, 2.92]}, "next_atom_beyond_those_A": 3.12, "Voronoi_volume_A3": 13.0, "Bader_charge_e": 1.57}, "top_over_the_lowest_form_eV": {"r²SCAN": 0.87}}, {"hop": 7, "between_forms": ["G", "F"], "atoms_that_move_A": [["Mg", 2.09], ["Cu", 2.03], ["Cu", 1.57]], "Mg_at_the_top": {"height_A": 1.0, "neighbours_A": {"Cu": [2.4, 2.41, 2.47, 2.49, 2.52, 2.53, 2.62, 2.69, 2.76, 2.92]}, "next_atom_beyond_those_A": 3.06, "Voronoi_volume_A3": 12.8, "Bader_charge_e": 1.57}, "top_over_its_two_ends_eV": {"r²SCAN": [0.17, 0.43]}, "top_over_the_lowest_form_eV": {"r²SCAN": 0.87}}, {"hop": 8, "between_forms": ["one that isn't listed", "one that isn't listed"], "atoms_that_move_A": [["Cu", 1.63], ["Mg", 1.46], ["Cu", 1.34]], "Mg_at_the_top": {"height_A": 0.79, "neighbours_A": {"Cu": [2.34, 2.4, 2.45, 2.49, 2.61, 2.64, 2.67, 2.68, 2.69, 2.91, 2.92]}, "next_atom_beyond_those_A": 3.12, "Voronoi_volume_A3": 13.0, "Bader_charge_e": 1.57}, "top_over_the_lowest_form_eV": {"r²SCAN": 0.87}}], "lowest_route_along_[310]": {"hops_in_a_repeat": 17, "repeat_A": {"[310]": 5.65, "[-130]": 0.0}, "highest_hop": 7, "migration_barrier_eV": {"r²SCAN": 0.87, "PBEsol": 0.89, "RPBE": 0.77}}, "lowest_route_along_[-130]": {"hops_in_a_repeat": 17, "repeat_A": {"[310]": 0.0, "[-130]": 5.65}, "highest_hop": 8, "migration_barrier_eV": {"r²SCAN": 0.87, "PBEsol": 0.89, "RPBE": 0.76}}}], "result": {"in the perfect crystal": {"carried_in_r²SCAN_by": "Mg in place of Cu, with one Cu vacancy", "activation_energy_eV": {"r²SCAN": 1.79, "PBEsol": 1.88, "RPBE": 1.54}}, "along [310]": {"carried_in_r²SCAN_by": "Mg in place of Cu, with one Cu vacancy", "activation_energy_eV": {"r²SCAN": 0.84, "PBEsol": 0.88, "RPBE": 0.72}}, "along [-130]": {"carried_in_r²SCAN_by": "Mg in place of Cu, with one Cu vacancy", "activation_energy_eV": {"r²SCAN": 0.85, "PBEsol": 0.89, "RPBE": 0.73}}, "segregation_energy_eV_negative_if_bound": {"r²SCAN": -0.47, "PBEsol": -0.49, "RPBE": -0.41}, "easiest_top_over_the_lowest_state_in_the_perfect_crystal_eV": {"r²SCAN": 0.37, "PBEsol": 0.39, "RPBE": 0.31}, "easiest_direction_less_the_perfect_crystal_eV": {"r²SCAN": -0.95, "PBEsol": -1.0, "RPBE": -0.82}, "agreement": "The methods agree on the sign. In r²SCAN, PBEsol and RPBE the activation energy is lower along the boundary. They span 0.18 eV, or 18% of the largest.", "with_the_segregation_energy_counted": {"about": "That difference plus the segregation energy is the change in the activation energy of the flux of Mg, while it's dilute and in equilibrium with the perfect crystal. A strongly bound one soon fills its sites, and then gains less.", "easiest_direction_less_the_perfect_crystal_eV": {"r²SCAN": -1.42, "PBEsol": -1.49, "RPBE": -1.23}, "agreement": "The methods agree on the sign. In r²SCAN, PBEsol and RPBE that flux has a lower activation energy along the boundary. They span 0.26 eV, or 17% of the largest."}, "log10_rates": {"about": "The common logarithm of (kT/h) exp(−E/kT), per second, with that activation energy as E. The prefactor is assumed, and entropies and correlation are left out, so it may be off by a few powers of ten.", "at_100_C": {"easiest direction": {"r²SCAN": 1.5, "PBEsol": 1.0, "RPBE": 3.2, "spread": 2.2}, "perfect crystal": {"r²SCAN": -11.3, "PBEsol": -12.5, "RPBE": -7.9, "spread": 4.6}}, "at_400_C": {"easiest direction": {"r²SCAN": 6.9, "PBEsol": 6.6, "RPBE": 7.8, "spread": 1.2}, "perfect crystal": {"r²SCAN": -0.3, "PBEsol": -0.9, "RPBE": 1.6, "spread": 2.5}}}}, "structures": {"of": "Mg in place of Cu, with one Cu vacancy, at the boundary, relaxed in r²SCAN", "cell_A": [[5.6536, 5.6536, 0.0], [-5.6536, 5.6536, 0.0], [-2.8221, -0.5261, 27.4167]], "boundary_at_z_A": 13.71, "symbols": "Cu Cu Cu Cu Cu Cu Cu Cu Cu Cu Cu Cu Cu Cu Cu Cu Cu Cu Cu Cu Cu Cu Cu Cu Cu Cu Cu Cu Cu Cu Cu Cu Cu Cu Cu Cu Cu Cu Cu Cu Cu Cu Cu Cu Cu Cu Cu Cu Cu Cu Cu Cu Cu Cu Cu Cu Cu Cu Cu Cu Cu Cu Cu Cu Cu Cu Cu Cu Cu Cu Cu Cu Cu Cu Cu Cu Cu Cu Cu Cu Cu Cu Cu Cu Cu Cu Cu Cu Cu Cu Cu Cu Cu Cu Cu Cu Cu Cu Cu Cu Cu Cu Cu Cu Cu Cu Cu Cu Cu Cu Cu Cu Cu Cu Cu Cu Cu Cu Cu Cu Cu Cu Cu Cu Cu Cu Cu Cu Cu Cu Cu Cu Cu Cu Cu Cu Cu Cu Cu Cu Cu Cu Cu Cu Cu Cu Cu Cu Mg", "lowest_form_A": [[1.96, 0.35, 0.18], [5.44, 4.82, 0.18], [0.78, 2.52, 0.18], [4.26, 1.34, 0.19], [-1.39, 2.63, 25.44], [-0.22, 4.8, 25.44], [0.78, 1.45, 25.44], [1.96, 3.62, 25.45], [-2.54, 0.31, 25.66], [0.28, 3.14, 27.38], [1.96, 6.0, 0.18], [5.44, 10.48, 0.18], [0.78, 8.18, 0.18], [4.26, 7.0, 0.19], [-1.39, 8.29, 25.44], [-0.22, 10.46, 25.44], [0.78, 7.11, 25.44], [1.96, 9.28, 25.45], [-2.54, 5.96, 25.66], [0.28, 8.8, 27.38], [1.45, 4.21, 1.92], [2.57, 1.98, 1.93], [3.68, 5.33, 1.92], [4.8, 3.1, 1.93], [0.3, 0.83, 1.99], [-0.25, 4.76, 3.73], [4.27, 1.38, 3.74], [0.88, 2.52, 3.74], [2.02, 0.25, 3.74], [3.14, 3.64, 3.74], [0.33, 0.8, 5.52], [2.59, 1.93, 5.53], [4.86, 3.06, 5.53], [1.46, 4.19, 5.53], [3.73, 5.32, 5.53], [4.31, 1.35, 7.32], [2.04, 0.22, 7.33], [0.92, 2.48, 7.32], [3.18, 3.61, 7.32], [-0.21, 4.74, 7.32], [2.63, 1.91, 9.12], [3.74, 5.29, 9.14], [1.51, 4.16, 9.13], [-0.76, 3.03, 9.12], [0.36, 0.78, 9.12], [-0.17, 4.69, 10.89], [3.19, 3.57, 10.98], [0.99, 2.47, 10.93], [2.09, 0.2, 10.87], [4.34, 1.31, 10.92], [-0.6, 3.05, 12.7], [0.39, 0.75, 12.61], [3.84, 5.31, 12.66], [2.69, 1.77, 12.76], [-0.48, 4.96, 14.69], [0.79, 1.64, 14.74], [2.92, 0.38, 14.77], [-1.5, 2.65, 14.83], [1.31, -0.19, 16.53], [0.23, 3.25, 16.51], [-0.88, 0.93, 16.52], [3.58, 4.34, 16.47], [2.44, 2.09, 16.56], [3.04, 0.37, 18.33], [0.78, 1.5, 18.32], [1.92, 3.77, 18.31], [-1.46, 2.62, 18.32], [-0.33, 4.89, 18.32], [2.49, 2.05, 20.11], [-2.02, 4.31, 20.1], [1.36, -0.21, 20.11], [-0.9, 0.92, 20.11], [0.24, 3.18, 20.12], [3.08, 0.33, 21.89], [1.95, 3.73, 21.9], [0.82, 1.46, 21.9], [-1.46, 2.6, 21.9], [-0.32, 4.87, 21.9], [0.27, 3.15, 23.64], [-0.89, 0.88, 23.7], [-2.01, 4.3, 23.71], [1.42, -0.24, 23.7], [2.54, 1.99, 23.7], [1.46, 9.87, 1.92], [2.57, 7.64, 1.93], [3.68, 10.98, 1.92], [4.8, 8.76, 1.93], [0.3, 6.48, 1.99], [-0.25, 10.42, 3.73], [4.27, 7.03, 3.74], [0.88, 8.17, 3.74], [2.02, 5.9, 3.73], [3.14, 9.3, 3.74], [0.33, 6.45, 5.52], [2.59, 7.58, 5.53], [4.86, 8.71, 5.53], [1.46, 9.85, 5.54], [3.72, 10.97, 5.54], [4.3, 7.0, 7.32], [2.04, 5.87, 7.32], [0.91, 8.13, 7.33], [3.18, 9.26, 7.33], [-0.22, 10.4, 7.34], [2.63, 7.54, 9.12], [3.76, 10.94, 9.11], [1.5, 9.8, 9.11], [-0.77, 8.67, 9.12], [0.38, 6.42, 9.13], [-0.2, 10.37, 10.85], [3.2, 9.22, 10.91], [0.96, 8.08, 10.92], [2.08, 5.83, 10.98], [4.32, 7.02, 10.93], [1.46, 9.87, 12.61], [-0.68, 8.68, 12.68], [0.34, 6.29, 12.66], [3.77, 10.81, 12.68], [2.6, 7.6, 12.86], [-0.31, 10.5, 14.59], [0.78, 7.24, 14.76], [1.97, 9.38, 14.83], [3.06, 6.11, 14.79], [-1.61, 8.25, 14.79], [1.32, 5.45, 16.46], [0.18, 8.87, 16.52], [-0.93, 6.6, 16.53], [3.61, 10.0, 16.58], [2.47, 7.71, 16.59], [3.04, 6.0, 18.3], [0.77, 7.14, 18.32], [1.9, 9.41, 18.33], [-1.48, 8.29, 18.31], [-0.36, 10.54, 18.32], [2.49, 7.7, 20.1], [-2.03, 9.96, 20.11], [1.37, 5.44, 20.11], [-0.9, 6.57, 20.11], [0.23, 8.83, 20.12], [3.08, 5.99, 21.89], [1.96, 9.38, 21.89], [0.82, 7.11, 21.9], [-1.45, 8.25, 21.9], [-0.32, 10.52, 21.9], [0.27, 8.8, 23.64], [-0.89, 6.53, 23.7], [-2.0, 9.96, 23.71], [1.42, 5.42, 23.7], [2.54, 7.65, 23.7], [1.78, 4.02, 13.76]], "top_of_the_easiest_route_A": [[1.96, 0.35, 0.18], [5.44, 4.82, 0.18], [0.78, 2.52, 0.18], [4.26, 1.34, 0.19], [-1.39, 2.63, 25.44], [-0.22, 4.8, 25.44], [0.78, 1.45, 25.44], [1.96, 3.62, 25.45], [-2.54, 0.31, 25.66], [0.28, 3.14, 27.38], [1.96, 6.0, 0.18], [5.44, 10.48, 0.18], [0.78, 8.18, 0.18], [4.26, 7.0, 0.19], [-1.39, 8.29, 25.44], [-0.22, 10.46, 25.44], [0.78, 7.11, 25.44], [1.96, 9.28, 25.45], [-2.54, 5.96, 25.66], [0.28, 8.8, 27.38], [1.47, 4.24, 1.92], [2.58, 2.01, 1.92], [3.7, 5.36, 1.92], [4.81, 3.13, 1.93], [0.32, 0.86, 1.98], [-0.22, 4.82, 3.73], [4.3, 1.44, 3.73], [0.91, 2.57, 3.73], [2.05, 0.3, 3.72], [3.17, 3.7, 3.74], [0.37, 0.88, 5.51], [2.63, 2.01, 5.52], [4.9, 3.14, 5.52], [1.5, 4.27, 5.53], [3.77, 5.4, 5.52], [4.36, 1.46, 7.31], [2.1, 0.33, 7.32], [0.97, 2.58, 7.31], [3.24, 3.72, 7.31], [-0.16, 4.85, 7.32], [2.69, 2.04, 9.11], [3.82, 5.42, 9.1], [1.58, 4.28, 9.08], [-0.7, 3.14, 9.1], [0.44, 0.9, 9.14], [-0.07, 4.86, 10.8], [3.23, 3.74, 10.93], [1.02, 2.62, 10.92], [2.22, 0.38, 10.95], [4.43, 1.54, 10.91], [1.4, 4.68, 12.75], [-0.57, 3.12, 12.73], [0.44, 0.81, 12.62], [3.83, 5.39, 12.65], [2.66, 2.16, 12.8], [-0.35, 4.65, 14.7], [0.6, 1.61, 14.8], [1.96, 3.62, 14.79], [-1.7, 2.54, 14.79], [1.2, -0.34, 16.55], [0.14, 3.13, 16.6], [-1.02, 0.84, 16.51], [3.58, 4.26, 16.5], [2.43, 1.94, 16.55], [2.99, 0.26, 18.3], [0.73, 1.4, 18.32], [1.88, 3.67, 18.32], [-1.53, 2.52, 18.35], [-0.4, 4.8, 18.34], [2.45, 1.97, 20.11], [-2.07, 4.24, 20.11], [1.32, -0.29, 20.11], [-0.94, 0.84, 20.12], [0.2, 3.1, 20.12], [3.04, 0.28, 21.9], [1.92, 3.67, 21.91], [0.79, 1.41, 21.91], [-1.48, 2.55, 21.91], [-0.35, 4.81, 21.91], [0.25, 3.12, 23.65], [-0.9, 0.85, 23.71], [-2.02, 4.27, 23.71], [1.41, -0.26, 23.71], [2.52, 1.96, 23.71], [1.47, 9.89, 1.92], [2.58, 7.67, 1.92], [3.7, 11.01, 1.92], [4.81, 8.78, 1.93], [0.32, 6.51, 1.99], [-0.22, 10.47, 3.73], [4.29, 7.09, 3.73], [0.91, 8.23, 3.73], [2.05, 5.96, 3.73], [3.17, 9.35, 3.74], [0.37, 6.53, 5.52], [2.63, 7.67, 5.52], [4.9, 8.79, 5.52], [1.5, 9.93, 5.52], [3.77, 11.06, 5.52], [4.36, 7.1, 7.31], [2.1, 5.98, 7.31], [0.97, 8.25, 7.31], [3.23, 9.37, 7.32], [-0.15, 10.51, 7.32], [2.7, 7.69, 9.1], [3.82, 11.09, 9.12], [1.58, 9.95, 9.13], [-0.7, 8.82, 9.1], [0.43, 6.57, 9.09], [-0.12, 10.49, 10.86], [3.33, 9.38, 10.94], [1.04, 8.23, 10.9], [2.13, 6.02, 10.86], [4.39, 7.12, 10.92], [1.64, 9.98, 12.6], [-0.59, 8.84, 12.69], [0.43, 6.81, 13.81], [4.19, 11.14, 12.61], [2.65, 7.64, 12.75], [-0.33, 10.53, 14.6], [1.57, 8.86, 14.7], [2.75, 6.01, 14.7], [-1.47, 8.16, 14.79], [1.28, 5.35, 16.53], [0.12, 8.72, 16.59], [-0.94, 6.43, 16.46], [3.5, 9.85, 16.54], [2.37, 7.59, 16.61], [3.0, 5.92, 18.34], [0.72, 7.04, 18.35], [1.85, 9.31, 18.34], [-1.53, 8.17, 18.32], [-0.42, 10.45, 18.35], [2.45, 7.62, 20.12], [-2.07, 9.88, 20.12], [1.32, 5.36, 20.12], [-0.95, 6.49, 20.12], [0.18, 8.75, 20.13], [3.05, 5.94, 21.9], [1.93, 9.33, 21.9], [0.78, 7.06, 21.91], [-1.48, 8.2, 21.91], [-0.34, 10.47, 21.91], [0.25, 8.77, 23.65], [-0.9, 6.5, 23.71], [-2.02, 9.93, 23.71], [1.41, 5.39, 23.7], [2.52, 7.62, 23.71], [2.74, 0.13, 14.58]]}, "notes_on_the_results": {"doubts": ["For Mg in place of Cu, with one Cu vacancy, at the boundary: at its highest point in either direction the two sides have sheared by 0.4 Å, which one defect couldn't do to a wide boundary, so that barrier may depend on the cell's width.", "For Mg in place of Cu, with one Cu vacancy, at the boundary: its highest hop along [310] moves 4 atoms at once, by 6.6 Å in all, in a cell only 8.0 Å wide, so its barrier may depend on that width."]}, "run_times": ["search for forms and paths on the learned potential PET-MAD, 32 runs (107 to 151 atoms): 2 to 4,138 s each on 8 vCPUs (AMD EPYC, AMD EPYC 9755, Intel Xeon).", "search for forms and paths on the learned potential PET-MAD, 4 runs (149 to 151 atoms): 28 to 6,010 s each on 16 vCPUs (AMD EPYC, AMD EPYC 9755, Intel Xeon).", "force constants on the learned potential PET-MAD, from which DFT's optimiser starts, 50 runs (149 to 151 atoms): 48 to 299 s each on 8 vCPUs (AMD EPYC, AMD EPYC 9755, Intel Xeon).", "r²SCAN relaxations of forms, paths and saddles in the DFT code, 65 runs (149 to 151 atoms): 9 to 137 s each on one H100.", "r²SCAN single point, with a search for lower electronic states, in the DFT code, 37 runs (107 to 151 atoms): 37 to 63 s each on one H100.", "PBEsol stresses of the perfect crystal, for its lattice, in the DFT code (1 atoms): 4 s on 16 vCPUs (AMD EPYC).", "PBEsol single point, with a search for lower electronic states, in the DFT code, 12 runs (149 to 151 atoms): 26 to 31 s each on one H100.", "RPBE stresses of the perfect crystal, for its lattice, in the DFT code (1 atoms): 5 s on 16 vCPUs (AMD EPYC).", "RPBE single point, with a search for lower electronic states, in the DFT code, 12 runs (149 to 151 atoms): 27 to 39 s each on one H100.", "r²SCAN single point, with a search for lower electronic states, in the DFT code (150 atoms): 59 s on one H200.", "PBEsol single point, with a search for lower electronic states, in the DFT code (150 atoms): 23 s on one H200.", "RPBE single point, with a search for lower electronic states, in the DFT code (150 atoms): 24 s on one H200.", "r²SCAN relaxations of forms, paths and saddles in the DFT code, 5 runs (107 to 108 atoms): 139 to 314 s each on 8 vCPUs (AMD EPYC, AMD EPYC 9755, Intel Xeon).", "PBEsol single point, with a search for lower electronic states, in the DFT code, 4 runs (107 to 108 atoms): 311 to 747 s each on 8 vCPUs (AMD EPYC, AMD EPYC 9755).", "RPBE single point, with a search for lower electronic states, in the DFT code, 4 runs (107 to 108 atoms): 339 to 674 s each on 8 vCPUs (AMD EPYC, AMD EPYC 9755).", "r²SCAN single point, with a search for lower electronic states, in the DFT code (108 atoms): 371 s on 16 vCPUs (AMD EPYC)."]}